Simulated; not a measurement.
{"formula": "GdPa2O6", "space_group": "Immm", "property": "orbital make-up of the electronic states", "method": {"name": "r²SCAN, with Löwdin's projections of the states", "program": "our DFT code", "known_error": "In our tests on 61 crystals, our DFT code and VASP agreed within 0.05 eV on a centre and 1 point on a share nine times in ten, but another choice of orbitals often changes a share by 10 to 60% of itself, and typically moves a centre by 0.1 eV, or by 0.3 for an early metal's d and 0.7 for a metal's p."}, "notes": ["Our DFT code projects the states on free atoms' orbitals, made orthogonal by Löwdin's method, and our own script averages over energy, so counts and shares are approximate.", "A shell's centre is the mean energy of the middle 80% of its filled states, over all its element's atoms, and its marks are the means around their 10% and 90% points. Its count includes its share of the bonds, so a formally empty shell has one too.", "What a shell has below the lowest energy that is counted, as in the 2s bands of N, O and F, is left out, so its count can be short.", "r²SCAN puts Gd's filled 4f states about 3 eV too high, and its empty ones too low.", "Energies are from the Fermi level, and states are counted down to −12 eV. A shell may have gaps between its marks, so its centre is a mean and needn't be a level. Weight in a distant band can pull a mark far out, and the centre too.", "In reality the 5f states of Pa are much changed by spin–orbit coupling and by correlation, which are left out, so their figures are only a rough guide.", "Densities of states are of both spins, and are converged to about 5%, except beside narrow peaks and in dips. Those at the Fermi level are averaged over about 0.1 eV, so beside a steep edge they take in its tail.", "The rest of the states lies in shells that aren't named, such as most elements' outer s, or in no orbital, as between the atoms. Most metals' empty p shells aren't projected on, so their neighbours' counts and shares take in part of that weight.", "The d shells of Gd and Pa are wide enough to take in part of the neighbours' states, so their weight in the filled states and at the Fermi level can be too high.", "These states are calculated without spin–orbit coupling, which would split Gd 4f.", "The remaining notes are on the crystal's structure and ground state.", "Few compounds of Pa have been made, so a missing competing phase is likelier than usual.", "A partly filled 5f shell has several states in r²SCAN, and a calculation can end in one that is up to 0.1 eV per atom above the lowest, with another gap and another ranking of the magnetic orders.", "r²SCAN can give a metal moments that are too large, or that the real one lacks, and can choose the wrong order."], "caution": "The crystal's structure or ground state is in some doubt; see the notes after the results.", "values": {"filled_shells": {"Gd 5d": {"electrons_per_atom": 1.1, "centre_eV": -6.14, "lower_mark_eV": -7.4, "upper_mark_eV": -4.6}, "Gd 4f": {"electrons_per_atom": 7.1, "centre_eV": -5.52, "lower_mark_eV": -6.0, "upper_mark_eV": -4.8}, "Pa 6d": {"electrons_per_atom": 1.4, "centre_eV": -6.74, "lower_mark_eV": -7.7, "upper_mark_eV": -5.0}, "Pa 5f": {"electrons_per_atom": 1.6, "centre_eV": -3.9, "lower_mark_eV": -6.5, "upper_mark_eV": -0.1}, "O 2p": {"electrons_per_atom": 4.7, "centre_eV": -5.59, "lower_mark_eV": -7.3, "upper_mark_eV": -4.2}}, "states_at_the_fermi_level_per_eV_per_atom": 0.36, "mean_states_per_eV_per_atom_in_ranges_from_the_fermi_level": {"−1.5 to 0 eV": 0.074, "−0.3 to 0 eV": 0.35, "0 to 0.3 eV": 0.44, "0 to 1.5 eV": 1.61}, "shares_at_the_fermi_level_percent": {"Pa 5f": 89, "Pa 6d": 4, "O 2p": 3, "Gd 5d": 2, "Gd 4f": 1, "the rest": 1}, "states_at_the_fermi_level_per_eV_per_atom_of_its_element": {"Gd 5d": 0.055, "Gd 4f": 0.042, "Pa 6d": 0.061, "Pa 5f": 1.44, "O 2p": 0.017}}, "structure": {"cell": {"a": 3.865, "b": 5.439, "c": 11.429}, "sites": [["Gd", "2a", 0, 0, 0], ["Pa", "4i", 0, 0, 0.3349], ["O", "4h", 0, 0.2406, 0.5], ["O", "8l", 0, 0.2545, 0.171]], "relaxed_in": "r²SCAN", "starting_structure": "a guess, made by putting other elements into another crystal's structure, and relaxing or resizing it with learned potentials"}, "ground_state": {"method": "r²SCAN", "program": "our DFT code", "energy_above_hull_meV_per_atom": 0, "magnetic_order": "ferrimagnetic", "kind_of_order_is_decided_in_this_method": false}, "notes_on_the_results": {"notes": ["Within 1.5 eV of the Fermi level the density of states, per eV and atom and averaged over about 0.1 eV, is highest (2.51) at +1.10 eV. Unaveraged, it is under 0.002, as in a gap or a very light band, from about −3.57 to −0.32 eV.", "The remaining notes are on the crystal's structure and ground state.", "The ground state's moments on protactinium are the spins alone, without the orbital moments that spin–orbit coupling brings. The real moments on protactinium, and their order, may be quite different, or they may vanish.", "The magnetic order is undecided, since the lowest states are too close to rank with confidence.", "r²SCAN puts the filled 5f levels of protactinium too high and the empty ones too low, which can close a gap, and then makes its magnetic order unreliable. Such salts are usually insulators, so the real crystal may well have a gap.", "Spin–orbit coupling takes the ground state's density of states at the Fermi level from 0.36 to 0.66 per eV per atom. So large a change may come from a sharp peak, and is then unreliable."]}, "run_times": {"this_property": ["Our DFT code, r²SCAN single point with density of states (9 atoms, 10×10×10 k-mesh, 18×18×18 k-mesh for the density of states, spin-polarised): 62 s on 16 vCPUs (AMD EPYC)."]}}